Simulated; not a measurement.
{"material": "C2/c Bi₂Se₃O₁₀(110) on Fm-3m ThO₂(111)", "family": "junctions of semiconductors and insulators", "design": {"substrate": "ThO2", "film": "Bi2Se3O10", "fit": 1}, "method": "One abrupt interface between two stoichiometric slabs in vacuum, at 0 K, with the film strained to the substrate. Indices are on the axes of each space group's standard setting. Each crystal was relaxed beforehand in r²SCAN+rVV10 in VASP. The learned potential PET-MAD ranked its faces and endings, and with D3 chose the arrangement, and but for magnetic metals and some other magnets set the film's thinning and inner displacements and each slab's far face, which DFT holds as they are. r²SCAN+rVV10 in our DFT code (PAW, 480 eV, dipole correction) relaxed up to 6 Å on each side of the interface, and the same atoms of each slab alone, for up to three pairs of endings. The values are those of the pair with the highest work of separation less the cost of its two cuts, which is the potential's less what the bare slabs gain in DFT. Band edges are those of the unstrained bulk crystals in HSE06, plus any spin–orbit shift, lined up by the atoms' potentials in each slab's middle, and followed to the interface along any field there. The spin–orbit shifts of Bi₂Se₃O₁₀ are HSE06's own, on that build. They're how far the whole zone's edges move, against the mean potential, when the coupling is turned on. The spin–orbit shifts of ThO₂ are from r²SCAN in VASP.", "check_against_measurements": {"summary": "The valence offsets were compared with published measurements on 103 pairs, whatever face was measured, and the conduction offsets on 40, many of them derived from measured gaps. They were 0.91 and 0.93 eV off (root mean square). Half of the valence offsets were within 0.38 eV, but 19 missed by over 1 eV, and the worst by 3.9 eV. Sorted afterwards, those with a face that is said to be made neutral by a partly filled plane, or with a warning of a field, did no better than predicting no change, and those with a gap of over 6 eV were about 1.2 eV off. The work and the dipole are unchecked. About a fifth of the library was added after this comparison: most of its magnets, ordered alloys and semimetals, every crystal of over 24 atoms, and those with Pr, Nd or a noble gas.", "properties": {"valence offset": {"bar": "missed, with a mean error in a change of 0.92 eV, against a bar of 0.35 and 1.76 for predicting no change", "least_change_taken_as_resolved": "0.95 eV"}, "conduction offset": {"bar": "missed, with a mean error in a change of 0.70 eV, against a bar of 0.35 and 1.42 for predicting no change", "least_change_taken_as_resolved": "0.95 eV"}}}, "known_limit": "Our DFT code often warns that a k-mesh, which is shifted off Γ, lacks the crystal's symmetry. For 107 bulk crystals with that warning, the HSE06 gaps were within 0.1 eV of VASP's. Its effect on the slabs is untested.", "warnings": ["Only those faces of Bi₂Se₃O₁₀ that have small cells were tried, so it may have one of lower energy.", "Nothing tests how far the two crystals would react in time, or whether this interface could be grown. Other faces, endings or oxygen contents can give very different values."], "caution": "Some of these results are doubtful; see the notes after them.", "substrate": {"formula": "ThO2", "space_group": "Fm-3m", "lattice_lengths_A": [5.59, 5.59, 5.59], "face": "(111)", "cells_in_the_ending": 1, "outer_planes_before_relaxing": "O, Th at 0.8 Å, O at 1.6 Å", "on_the_relaxed_bare_face": "each element's outermost atom lies at a depth of 0.0 Å for O and 0.8 Å for Th", "hse06_gap_eV": 6.03, "r2scan_rvv10_gap_without_spin_orbit_coupling_eV": 4.88, "spin_orbit_coupling_included": true, "bare_ionisation_energy_eV": 6.93, "bare_electron_affinity_eV": 0.91}, "film": {"formula": "Bi2Se3O10", "space_group": "C2/c", "lattice_lengths_A": [15.754, 7.417, 8.029], "face": "(110)", "cells_in_the_ending": 1, "outer_planes_before_relaxing": "O, O at 0.3 Å, Se at 0.6 Å, O at 1.0 Å (the cut goes through a plane of O₂, and leaves it partly filled, with O)", "on_the_relaxed_bare_face": "each element's outermost atom lies at a depth of 0.0 Å for O, 0.3 Å for Se and 1.9 Å for Bi", "note": "The lattice lengths are the unstrained crystal's, and the bare levels the strained film's.", "hse06_gap_eV": 4.45, "r2scan_rvv10_gap_without_spin_orbit_coupling_eV": 3.95, "spin_orbit_coupling_included": true, "bare_ionisation_energy_eV": 7.91, "bare_electron_affinity_eV": 3.46}, "fit": "2 cells of Bi₂Se₃O₁₀(110) on 10 of ThO₂(111), with [001] along [10-1], in 135.3 Å² and 360 atoms; the film is strained by +4.9% and −1.6% in the plane and +0.1% along its normal", "values": {"valence_offset_eV": -0.35, "conduction_offset_eV": -1.93, "work_of_separation_J_per_m2": 0.55, "shortest_distance_across_A": 2.11, "interface_dipole_eV": 0.62, "alignment": "staggered (type II), with the lower conduction edge in Bi₂Se₃O₁₀ and the higher valence edge in ThO₂"}, "standard_errors": {}, "definitions": {"valence_offset_eV": "The film's valence edge less the substrate's.", "conduction_offset_eV": "The film's conduction edge less the substrate's.", "work_of_separation_J_per_m2": "The energy to part the interface into two relaxed slabs, with the film still strained.", "shortest_distance_across_A": "The shortest distance between an atom of the substrate and one of the film.", "interface_dipole_eV": "How far joining raises the film's levels against the substrate's, from where a common vacuum level puts them."}, "search": ["the learned potential PET-MAD, with D3's dispersion, relaxed 32 placings, and has a work of separation of 0.62 J/m² for this one", "ThO₂ ends, before relaxing and in one cell of its face, in O, Th at 0.8 Å, O at 1.6 Å", "Bi₂Se₃O₁₀ ends, before relaxing and in one cell of its face, in O, O at 0.3 Å, Se at 0.6 Å, O at 1.0 Å (the cut goes through a plane of O₂, and leaves it partly filled, with O)"], "other_endings": [], "bonding": "shortest distance across 2.11 Å (Se–O, the film's atom first); contacts within 1.17 times their covalent radii and 0.7 Å of both atoms' shortest: Se–O 0.7 per nm² at 2.11 Å, Bi–O 1.5 per nm² at 2.15–2.16 Å, O–Th 3.7 per nm² at 2.42–2.63 Å, Se–Th 0.7 per nm² at 3.56 Å", "structure": {"cell_A": [[-7.905, 0.0, 0.0], [-1.976, -17.115, 0.0], [0.0, 0.0, 51.84]], "symbols": "O Th O O Th O O Th O O Th O O Th O O Th O O Th O O Th O O Th O O Th O O Th O O Th O O Th O O Th O O Th O O Th O O Th O O Th O O Th O O Th O O Th O O Th O O Th O O Th O O Th O O Th O O Th O O Th O O Th O O Th O O Th O O Th O O Th O O Th O O Th O O Th O O Th O O Th O O Th O O Th O O Th O O Th O O Th O O Th O O Th O O Th O O Th O O Th O O Th O O Th O O Th O O Th O O Th O O Th O O Th O O Th O O Th O O Th O O Th O O Th O O O Se O Bi Se O O O O Se O O O Bi Bi O O O Se O O O O Se Bi O Se O O O O Se O Bi Se O O O O Se O O O Bi Bi O O O Se O O O O Se Bi O Se O O O O Se O Bi Se O O O O Se O O O Bi Bi O O O Se O O O O Se Bi O Se O O O O Se O Bi Se O O O O Se O O O Bi Bi O O O Se O O O O Se Bi O Se O O O O Se O Bi Se O O O O Se O O O Bi Bi O O O Se O O O O Se Bi O Se O O O O Se O Bi Se O O O O Se O O O Bi Bi O O O Se O O O O Se Bi O Se O O", "substrate_atoms": 180, "positions_from_the_learned_potential_A": [[-7.91, -13.69, 6.58], [-5.93, -12.55, 7.31], [-7.91, -11.41, 8.15], [-5.93, -12.55, 9.67], [-7.91, -11.41, 10.48], [-7.9, -13.69, 11.3], [-7.9, -11.41, 12.91], [-7.9, -13.69, 13.72], [-5.93, -12.55, 14.53], [-7.9, -13.69, 16.14], [-5.93, -12.55, 16.95], [-7.9, -11.41, 17.75], [-5.93, -12.54, 19.33], [-7.91, -11.41, 20.18], [-7.89, -13.68, 20.94], [-7.97, -11.46, 22.5], [-7.94, -13.72, 23.34], [-5.99, -12.53, 23.98], [-3.96, -13.69, 6.58], [-1.98, -12.55, 7.31], [-3.95, -11.41, 8.15], [-1.98, -12.55, 9.67], [-3.95, -11.41, 10.48], [-3.95, -13.69, 11.3], [-3.95, -11.41, 12.91], [-3.95, -13.69, 13.72], [-1.98, -12.55, 14.53], [-3.95, -13.69, 16.14], [-1.98, -12.55, 16.95], [-3.95, -11.41, 17.75], [-1.99, -12.55, 19.34], [-3.96, -11.41, 20.2], [-3.99, -13.67, 20.98], [-3.93, -11.34, 22.52], [-3.98, -13.69, 23.4], [-2.0, -12.56, 24.13], [-5.93, -10.27, 6.58], [-3.96, -9.13, 7.31], [-5.93, -7.98, 8.15], [-3.95, -9.13, 9.67], [-5.93, -7.99, 10.48], [-5.93, -10.27, 11.3], [-5.93, -7.99, 12.91], [-5.93, -10.27, 13.72], [-3.95, -9.13, 14.53], [-5.93, -10.27, 16.14], [-3.95, -9.13, 16.95], [-5.93, -7.99, 17.75], [-3.96, -9.13, 19.37], [-5.91, -7.99, 20.22], [-5.96, -10.29, 21.0], [-5.76, -8.05, 22.59], [-5.97, -10.35, 23.39], [-4.04, -9.52, 24.65], [-7.91, -6.84, 6.58], [-5.93, -5.71, 7.31], [-7.91, -4.56, 8.15], [-5.93, -5.71, 9.67], [-7.91, -4.56, 10.48], [-7.9, -6.85, 11.3], [-7.9, -4.56, 12.91], [-7.9, -6.85, 13.72], [-5.93, -5.7, 14.53], [-7.9, -6.85, 16.14], [-5.93, -5.7, 16.95], [-7.9, -4.56, 17.75], [-5.93, -5.72, 19.37], [-7.89, -4.56, 20.22], [-7.89, -6.91, 21.04], [-7.84, -4.57, 22.52], [-7.81, -6.88, 23.42], [-5.86, -5.69, 24.02], [-1.98, -10.27, 6.58], [-7.91, -9.13, 7.31], [-1.98, -7.98, 8.15], [-7.9, -9.13, 9.67], [-1.98, -7.99, 10.48], [-1.98, -10.27, 11.3], [-1.98, -7.99, 12.91], [-1.98, -10.27, 13.72], [-7.9, -9.13, 14.53], [-1.98, -10.27, 16.14], [-7.9, -9.13, 16.95], [-1.98, -7.99, 17.75], [-7.9, -9.12, 19.35], [-1.97, -8.0, 20.22], [-1.96, -10.28, 20.98], [-2.11, -8.08, 22.59], [-1.95, -10.34, 23.39], [-7.89, -9.21, 23.99], [-3.96, -6.84, 6.58], [-1.98, -5.71, 7.31], [-3.95, -4.56, 8.15], [-1.98, -5.71, 9.67], [-3.95, -4.56, 10.48], [-3.95, -6.85, 11.3], [-3.95, -4.56, 12.91], [-3.95, -6.85, 13.72], [-1.98, -5.7, 14.53], [-3.95, -6.85, 16.14], [-1.98, -5.7, 16.95], [-3.95, -4.56, 17.75], [-1.95, -5.73, 19.37], [-3.94, -4.55, 20.21], [-3.94, -6.82, 20.98], [-3.93, -4.56, 22.52], [-3.9, -6.76, 23.39], [-1.9, -5.62, 23.93], [-5.93, -3.42, 6.58], [-3.96, -2.28, 7.31], [-5.93, -1.14, 8.15], [-3.95, -2.28, 9.67], [-5.93, -1.14, 10.48], [-5.93, -3.42, 11.3], [-5.93, -1.14, 12.91], [-5.93, -3.42, 13.72], [-3.95, -2.28, 14.53], [-5.93, -3.42, 16.14], [-3.95, -2.28, 16.95], [-5.93, -1.14, 17.75], [-3.95, -2.29, 19.34], [-5.92, -1.14, 20.18], [-5.9, -3.41, 20.99], [-5.89, -1.09, 22.47], [-5.93, -3.39, 23.4], [-4.0, -2.3, 24.05], [-1.98, -3.42, 6.58], [-7.91, -2.28, 7.31], [-1.98, -1.14, 8.15], [-7.9, -2.28, 9.67], [-1.98, -1.14, 10.48], [-1.98, -3.42, 11.3], [-1.98, -1.14, 12.91], [-1.98, -3.42, 13.72], [-7.9, -2.28, 14.53], [-1.98, -3.42, 16.14], [-7.9, -2.28, 16.95], [-1.98, -1.14, 17.75], [-7.9, -2.29, 19.35], [-1.98, -1.15, 20.18], [-1.96, -3.43, 20.97], [-2.04, -1.18, 22.48], [-1.95, -3.34, 23.42], [-7.87, -2.18, 23.89], [-5.93, -17.11, 6.58], [-3.96, -15.97, 7.31], [-5.93, -14.83, 8.15], [-3.95, -15.97, 9.67], [-5.93, -14.83, 10.48], [-3.95, 0.0, 11.3], [-5.93, -14.83, 12.91], [-3.95, 0.0, 13.72], [-3.95, -15.97, 14.53], [-3.95, 0.0, 16.14], [-3.95, -15.97, 16.95], [-5.93, -14.83, 17.75], [-3.94, -15.96, 19.33], [-5.93, -14.84, 20.19], [-5.92, -17.1, 20.91], [-6.01, -14.84, 22.54], [-3.96, -0.03, 23.37], [-3.92, -15.97, 23.74], [-1.98, -17.11, 6.58], [-7.91, -15.97, 7.31], [-1.98, -14.83, 8.15], [-7.9, -15.97, 9.67], [-1.98, -14.83, 10.48], [-7.9, 0.0, 11.3], [-1.98, -14.83, 12.91], [-7.9, 0.0, 13.72], [-7.9, -15.97, 14.53], [-7.9, 0.0, 16.14], [-7.9, -15.97, 16.95], [-1.98, -14.83, 17.75], [-7.92, -15.97, 19.34], [-1.99, -14.82, 20.17], [-1.99, -17.1, 20.96], [-1.96, -14.73, 22.45], [-2.0, -17.07, 23.31], [-8.05, -15.96, 24.09], [-9.4, -15.37, 45.26], [-4.04, -16.2, 44.76], [-2.48, -16.73, 44.93], [-6.61, -16.13, 43.85], [-8.38, -14.8, 43.35], [-4.35, -0.73, 43.89], [-7.94, -12.04, 43.52], [-5.84, -1.35, 43.46], [-5.36, -11.05, 43.55], [-2.07, -16.67, 43.18], [-6.46, -12.05, 42.83], [-2.56, -13.78, 42.74], [-5.99, -13.64, 42.85], [-3.39, -0.72, 42.46], [-4.57, -15.7, 42.3], [-7.3, -1.21, 41.78], [-8.24, -16.21, 41.42], [-2.73, -11.49, 41.19], [-6.41, -11.5, 41.26], [-2.49, -13.12, 41.2], [-3.43, -16.98, 40.74], [-3.62, -13.93, 40.35], [-5.88, -15.64, 40.4], [-8.85, -13.28, 40.62], [-7.45, -15.94, 39.9], [-3.3, -2.22, 39.88], [-5.35, -0.52, 39.44], [-3.48, -16.52, 39.05], [-7.62, -2.49, 38.98], [-9.74, -16.77, 38.76], [-7.04, -12.2, 38.67], [-2.24, -0.81, 38.45], [-5.4, -12.45, 38.38], [-1.56, -11.32, 37.97], [-6.52, -1.05, 37.56], [-9.34, -12.98, 37.41], [-7.76, -15.71, 37.08], [-3.07, -13.2, 37.04], [-5.1, -15.16, 36.84], [-5.49, -12.04, 36.67], [-6.41, -15.85, 36.14], [-0.4, -0.32, 36.12], [-4.32, -0.37, 35.94], [-8.63, -12.68, 35.88], [-2.6, -2.13, 35.62], [-4.31, -13.26, 35.2], [-6.19, -2.71, 34.93], [-2.6, -15.03, 34.87], [-6.52, -15.09, 34.67], [-2.48, -16.66, 34.66], [-6.36, -11.9, 34.15], [-1.83, -0.23, 33.96], [-3.85, -2.19, 33.78], [-9.05, -16.8, 33.7], [-5.48, -2.4, 33.4], [-8.3, -14.34, 33.25], [-2.4, -12.62, 32.82], [-6.45, -11.5, 32.44], [-4.66, -14.58, 32.37], [-4.81, -11.75, 32.14], [-7.05, -15.73, 32.06], [-7.19, -12.9, 31.84], [-5.41, -15.98, 31.77], [-9.47, -14.85, 31.36], [-3.58, -13.16, 30.99], [-9.32, -16.56, 30.88], [-5.96, -2.05, 30.47], [-2.98, -16.9, 30.38], [-3.29, -1.37, 30.17], [-5.39, -15.47, 30.09], [-4.59, -2.18, 29.57], [-5.47, -12.32, 29.41], [-9.17, -12.4, 29.19], [-8.48, -16.34, 29.35], [-7.37, -13.91, 29.14], [-4.32, -16.66, 28.58], [-3.16, -14.7, 28.51], [-0.29, -1.42, 27.82], [-4.83, -1.55, 28.05], [-5.52, -11.65, 27.86], [-6.05, -15.17, 27.78], [-6.83, -12.49, 27.26], [-8.59, -14.64, 27.38], [-4.12, -11.75, 27.05], [-2.39, -14.47, 27.0], [-6.47, -0.04, 27.3], [-2.5, -16.13, 26.5], [-6.06, -14.95, 26.04], [-4.54, -14.29, 25.79], [-5.86, -16.63, 25.78], [-4.46, -6.81, 45.26], [-7.0, -7.64, 44.76], [-5.44, -8.18, 44.93], [-1.67, -7.57, 43.85], [-3.44, -6.25, 43.35], [-1.38, -9.29, 43.89], [-3.0, -3.48, 43.52], [-2.88, -9.91, 43.46], [-0.42, -2.49, 43.55], [-5.04, -8.11, 43.18], [-1.52, -3.5, 42.83], [-5.53, -5.22, 42.74], [-1.05, -5.08, 42.85], [-8.33, -9.28, 42.46], [-7.54, -7.15, 42.3], [-4.34, -9.77, 41.78], [-3.3, -7.65, 41.42], [-5.7, -2.93, 41.19], [-1.47, -2.94, 41.26], [-5.45, -4.56, 41.2], [-6.4, -8.42, 40.74], [-6.59, -5.38, 40.35], [-0.93, -7.08, 40.4], [-3.91, -4.72, 40.62], [-2.5, -7.38, 39.9], [-8.24, -10.77, 39.88], [-2.39, -9.08, 39.44], [-6.44, -7.96, 39.05], [-4.65, -11.05, 38.98], [-4.8, -8.21, 38.76], [-2.1, -3.64, 38.67], [-7.18, -9.37, 38.45], [-0.46, -3.89, 38.38], [-4.52, -2.76, 37.97], [-3.55, -9.61, 37.56], [-4.4, -4.43, 37.41], [-2.82, -7.15, 37.08], [-6.03, -4.64, 37.04], [-8.06, -6.6, 36.84], [-0.55, -3.49, 36.67], [-1.47, -7.29, 36.14], [-5.34, -8.87, 36.12], [-1.35, -8.92, 35.94], [-3.69, -4.12, 35.88], [-7.54, -10.69, 35.62], [-7.28, -4.7, 35.2], [-3.23, -11.27, 34.93], [-5.57, -6.47, 34.87], [-1.58, -6.53, 34.67], [-5.45, -8.1, 34.66], [-1.42, -3.34, 34.15], [-6.77, -8.78, 33.96], [-8.79, -10.75, 33.78], [-4.11, -8.24, 33.7], [-2.52, -10.96, 33.4], [-3.36, -5.78, 33.25], [-5.36, -4.06, 32.82], [-1.51, -2.94, 32.44], [-7.63, -6.03, 32.37], [-7.77, -3.19, 32.14], [-2.11, -7.17, 32.06], [-2.25, -4.34, 31.84], [-8.37, -7.43, 31.77], [-4.53, -6.3, 31.36], [-6.5, -4.61, 31.02], [-4.47, -8.03, 30.85], [-3.03, -10.68, 29.97], [-6.07, -8.3, 30.4], [-8.32, -9.92, 29.99], [-8.43, -6.89, 30.1], [-1.59, -10.76, 29.18], [-0.75, -4.02, 28.3], [-4.33, -3.81, 29.53], [-3.69, -7.69, 29.36], [-2.67, -5.7, 29.34], [-7.39, -8.1, 28.54], [-6.25, -6.12, 28.52], [-5.88, -10.03, 27.88], [-1.6, -10.15, 27.65], [-0.42, -2.97, 27.08], [-1.57, -6.97, 27.85], [-1.67, -2.94, 26.01], [-3.86, -5.55, 27.45], [-6.87, -3.22, 26.37], [-5.49, -5.84, 27.01], [-3.76, -9.02, 26.72], [-5.39, -7.5, 26.47], [-1.63, -6.24, 26.26], [-7.98, -6.72, 25.82], [-2.59, -7.51, 25.54]], "relaxed_positions_A": [[-7.91, -13.69, 6.58], [-5.93, -12.55, 7.31], [-7.91, -11.41, 8.15], [-5.93, -12.55, 9.67], [-7.91, -11.41, 10.48], [-7.9, -13.69, 11.3], [-7.9, -11.41, 12.91], [-7.9, -13.69, 13.72], [-5.93, -12.55, 14.53], [-7.9, -13.69, 16.14], [-5.93, -12.55, 16.95], [-7.9, -11.41, 17.75], [-5.92, -12.55, 19.36], [-7.91, -11.41, 20.15], [-7.9, -13.65, 20.97], [-7.96, -11.45, 22.55], [-7.95, -13.62, 23.35], [-5.97, -12.54, 24.0], [-3.96, -13.69, 6.58], [-1.98, -12.55, 7.31], [-3.95, -11.41, 8.15], [-1.98, -12.55, 9.67], [-3.95, -11.41, 10.48], [-3.95, -13.69, 11.3], [-3.95, -11.41, 12.91], [-3.95, -13.69, 13.72], [-1.98, -12.55, 14.53], [-3.95, -13.69, 16.14], [-1.98, -12.55, 16.95], [-3.95, -11.41, 17.75], [-2.0, -12.55, 19.37], [-3.96, -11.41, 20.18], [-3.99, -13.71, 21.05], [-3.93, -11.33, 22.56], [-3.96, -13.69, 23.41], [-2.0, -12.56, 24.15], [-5.93, -10.27, 6.58], [-3.96, -9.13, 7.31], [-5.93, -7.98, 8.15], [-3.95, -9.13, 9.67], [-5.93, -7.99, 10.48], [-5.93, -10.27, 11.3], [-5.93, -7.99, 12.91], [-5.93, -10.27, 13.72], [-3.95, -9.13, 14.53], [-5.93, -10.27, 16.14], [-3.95, -9.13, 16.95], [-5.93, -7.99, 17.75], [-3.95, -9.14, 19.38], [-5.91, -7.99, 20.18], [-5.96, -10.29, 21.0], [-5.79, -8.05, 22.63], [-5.96, -10.33, 23.38], [-4.05, -9.48, 24.68], [-7.91, -6.84, 6.58], [-5.93, -5.71, 7.31], [-7.91, -4.56, 8.15], [-5.93, -5.71, 9.67], [-7.91, -4.56, 10.48], [-7.9, -6.85, 11.3], [-7.9, -4.56, 12.91], [-7.9, -6.85, 13.72], [-5.93, -5.7, 14.53], [-7.9, -6.85, 16.14], [-5.93, -5.7, 16.95], [-7.9, -4.56, 17.75], [-5.93, -5.71, 19.39], [-7.9, -4.56, 20.2], [-7.88, -6.91, 21.03], [-7.88, -4.58, 22.57], [-7.8, -6.89, 23.41], [-5.85, -5.7, 24.05], [-1.98, -10.27, 6.58], [-7.91, -9.13, 7.31], [-1.98, -7.98, 8.15], [-7.9, -9.13, 9.67], [-1.98, -7.99, 10.48], [-1.98, -10.27, 11.3], [-1.98, -7.99, 12.91], [-1.98, -10.27, 13.72], [-7.9, -9.13, 14.53], [-1.98, -10.27, 16.14], [-7.9, -9.13, 16.95], [-1.98, -7.99, 17.75], [-7.9, -9.13, 19.36], [-1.97, -7.99, 20.19], [-1.96, -10.27, 21.0], [-2.07, -8.04, 22.62], [-1.95, -10.3, 23.38], [-7.89, -9.21, 24.05], [-3.96, -6.84, 6.58], [-1.98, -5.71, 7.31], [-3.95, -4.56, 8.15], [-1.98, -5.71, 9.67], [-3.95, -4.56, 10.48], [-3.95, -6.85, 11.3], [-3.95, -4.56, 12.91], [-3.95, -6.85, 13.72], [-1.98, -5.7, 14.53], [-3.95, -6.85, 16.14], [-1.98, -5.7, 16.95], [-3.95, -4.56, 17.75], [-1.96, -5.73, 19.39], [-3.93, -4.56, 20.19], [-3.94, -6.84, 20.99], [-3.89, -4.6, 22.57], [-3.93, -6.78, 23.38], [-1.88, -5.64, 24.12], [-5.93, -3.42, 6.58], [-3.96, -2.28, 7.31], [-5.93, -1.14, 8.15], [-3.95, -2.28, 9.67], [-5.93, -1.14, 10.48], [-5.93, -3.42, 11.3], [-5.93, -1.14, 12.91], [-5.93, -3.42, 13.72], [-3.95, -2.28, 14.53], [-5.93, -3.42, 16.14], [-3.95, -2.28, 16.95], [-5.93, -1.14, 17.75], [-3.96, -2.3, 19.36], [-5.92, -1.14, 20.17], [-5.91, -3.41, 21.03], [-5.92, -1.04, 22.51], [-5.95, -3.4, 23.41], [-4.02, -2.3, 24.08], [-1.98, -3.42, 6.58], [-7.91, -2.28, 7.31], [-1.98, -1.14, 8.15], [-7.9, -2.28, 9.67], [-1.98, -1.14, 10.48], [-1.98, -3.42, 11.3], [-1.98, -1.14, 12.91], [-1.98, -3.42, 13.72], [-7.9, -2.28, 14.53], [-1.98, -3.42, 16.14], [-7.9, -2.28, 16.95], [-1.98, -1.14, 17.75], [-7.89, -2.3, 19.37], [-1.99, -1.16, 20.15], [-1.96, -3.43, 20.97], [-2.04, -1.2, 22.52], [-1.95, -3.37, 23.44], [-7.88, -2.21, 23.98], [-5.93, -17.11, 6.58], [-3.96, -15.97, 7.31], [-5.93, -14.83, 8.15], [-3.95, -15.97, 9.67], [-5.93, -14.83, 10.48], [-3.95, 0.0, 11.3], [-5.93, -14.83, 12.91], [-3.95, 0.0, 13.72], [-3.95, -15.97, 14.53], [-3.95, 0.0, 16.14], [-3.95, -15.97, 16.95], [-5.93, -14.83, 17.75], [-3.96, -15.95, 19.35], [-5.95, -14.85, 20.19], [-5.91, -17.11, 20.94], [-6.17, -14.93, 22.66], [-3.94, -0.09, 23.38], [-3.95, -15.96, 23.75], [-1.98, -17.11, 6.58], [-7.91, -15.97, 7.31], [-1.98, -14.83, 8.15], [-7.9, -15.97, 9.67], [-1.98, -14.83, 10.48], [-7.9, 0.0, 11.3], [-1.98, -14.83, 12.91], [-7.9, 0.0, 13.72], [-7.9, -15.97, 14.53], [-7.9, 0.0, 16.14], [-7.9, -15.97, 16.95], [-1.98, -14.83, 17.75], [-7.92, -15.96, 19.37], [-1.99, -14.83, 20.16], [-2.01, -17.11, 20.94], [-1.85, -14.82, 22.54], [-2.06, -17.13, 23.28], [-8.26, -16.29, 24.69], [-9.38, -15.21, 45.23], [-4.01, -16.04, 44.73], [-2.46, -16.57, 44.89], [-6.59, -15.97, 43.81], [-8.36, -14.64, 43.32], [-4.32, -0.57, 43.86], [-7.92, -11.88, 43.49], [-5.82, -1.19, 43.43], [-5.33, -10.88, 43.52], [-2.05, -16.51, 43.15], [-6.44, -11.89, 42.8], [-2.54, -13.62, 42.7], [-5.96, -13.47, 42.82], [-3.36, -0.56, 42.43], [-4.55, -15.54, 42.27], [-7.28, -1.05, 41.75], [-8.21, -16.05, 41.38], [-2.71, -11.33, 41.15], [-6.39, -11.34, 41.22], [-2.47, -12.96, 41.17], [-3.41, -16.81, 40.71], [-3.6, -13.77, 40.32], [-5.85, -15.48, 40.37], [-8.83, -13.12, 40.59], [-7.42, -15.78, 39.87], [-3.28, -2.05, 39.84], [-5.33, -0.36, 39.4], [-3.45, -16.36, 39.02], [-7.59, -2.33, 38.95], [-9.72, -16.61, 38.73], [-7.02, -12.04, 38.64], [-2.22, -0.65, 38.42], [-5.37, -12.29, 38.35], [-1.53, -11.16, 37.94], [-6.5, -0.89, 37.53], [-9.32, -12.82, 37.38], [-7.73, -15.55, 37.05], [-3.05, -13.04, 37.0], [-5.08, -15.0, 36.81], [-5.46, -11.88, 36.64], [-6.39, -15.68, 36.11], [-0.37, -0.16, 36.09], [-4.29, -0.21, 35.91], [-8.61, -12.52, 35.85], [-2.58, -1.97, 35.58], [-4.29, -13.1, 35.16], [-6.17, -2.55, 34.9], [-2.58, -14.87, 34.83], [-6.49, -14.93, 34.63], [-2.46, -16.5, 34.62], [-6.34, -11.74, 34.12], [-1.8, -0.07, 33.93], [-3.83, -2.03, 33.75], [-9.03, -16.64, 33.67], [-5.46, -2.24, 33.37], [-8.28, -14.18, 33.22], [-2.37, -12.46, 32.79], [-6.43, -11.34, 32.41], [-4.64, -14.42, 32.33], [-4.79, -11.59, 32.11], [-7.03, -15.57, 32.02], [-7.17, -12.74, 31.8], [-5.39, -15.82, 31.73], [-9.45, -14.69, 31.33], [-3.56, -12.99, 30.87], [-9.25, -16.41, 30.82], [-5.98, -1.97, 30.34], [-2.93, -16.81, 30.35], [-3.34, -1.21, 30.15], [-5.36, -15.34, 30.07], [-4.58, -2.07, 29.45], [-5.47, -12.23, 29.46], [-9.16, -12.32, 29.18], [-8.44, -16.13, 29.35], [-7.4, -13.96, 29.13], [-4.25, -16.64, 28.57], [-3.13, -14.56, 28.55], [-0.44, -1.32, 27.42], [-4.71, -1.51, 27.92], [-5.52, -11.59, 27.92], [-6.0, -15.08, 27.76], [-6.78, -12.45, 27.28], [-8.57, -14.56, 27.27], [-4.08, -11.69, 27.16], [-2.42, -14.31, 27.03], [-6.45, 0.2, 26.76], [-2.58, -15.97, 26.55], [-5.97, -14.87, 26.04], [-4.47, -14.17, 25.83], [-5.77, -16.54, 25.8], [-4.44, -6.65, 45.23], [-6.98, -7.48, 44.73], [-5.42, -8.02, 44.89], [-1.65, -7.41, 43.81], [-3.42, -6.09, 43.32], [-1.36, -9.13, 43.86], [-2.98, -3.32, 43.49], [-2.86, -9.75, 43.43], [-0.39, -2.33, 43.52], [-5.01, -7.95, 43.15], [-1.5, -3.33, 42.8], [-5.5, -5.06, 42.7], [-1.02, -4.92, 42.82], [-8.3, -9.11, 42.43], [-7.51, -6.99, 42.27], [-4.31, -9.61, 41.75], [-3.27, -7.49, 41.38], [-5.67, -2.77, 41.15], [-1.45, -2.78, 41.22], [-5.43, -4.4, 41.17], [-6.37, -8.26, 40.71], [-6.57, -5.21, 40.32], [-0.91, -6.92, 40.37], [-3.89, -4.56, 40.59], [-2.48, -7.22, 39.87], [-8.22, -10.61, 39.84], [-2.36, -8.92, 39.4], [-6.42, -7.8, 39.02], [-4.63, -10.89, 38.95], [-4.78, -8.05, 38.73], [-2.08, -3.48, 38.64], [-7.16, -9.21, 38.42], [-0.43, -3.73, 38.35], [-4.5, -2.6, 37.94], [-3.53, -9.45, 37.53], [-4.38, -4.27, 37.38], [-2.79, -6.99, 37.05], [-6.01, -4.48, 37.0], [-8.04, -6.44, 36.81], [-0.52, -3.33, 36.64], [-1.45, -7.13, 36.11], [-5.31, -8.71, 36.09], [-1.33, -8.76, 35.91], [-3.67, -3.96, 35.85], [-7.52, -10.53, 35.58], [-7.25, -4.54, 35.16], [-3.2, -11.11, 34.9], [-5.55, -6.31, 34.83], [-1.55, -6.37, 34.63], [-5.42, -7.94, 34.62], [-1.4, -3.18, 34.12], [-6.75, -8.62, 33.93], [-8.77, -10.59, 33.75], [-4.09, -8.08, 33.67], [-2.5, -10.8, 33.37], [-3.34, -5.62, 33.22], [-5.34, -3.9, 32.79], [-1.49, -2.78, 32.41], [-7.6, -5.87, 32.33], [-7.75, -3.03, 32.11], [-2.09, -7.01, 32.02], [-2.23, -4.18, 31.8], [-8.35, -7.27, 31.73], [-4.51, -6.14, 31.33], [-6.44, -4.44, 30.91], [-4.48, -7.87, 30.8], [-3.0, -10.63, 30.04], [-6.08, -8.12, 30.37], [-8.3, -9.84, 30.01], [-8.41, -6.74, 30.08], [-1.56, -10.68, 29.21], [-0.96, -3.79, 28.42], [-4.31, -3.7, 29.58], [-3.7, -7.57, 29.32], [-2.62, -5.55, 29.23], [-7.44, -7.92, 28.45], [-6.33, -5.93, 28.45], [-5.9, -9.98, 27.88], [-1.61, -10.04, 27.7], [-0.56, -2.95, 27.03], [-1.57, -6.88, 27.83], [-1.79, -3.14, 25.96], [-3.9, -5.41, 27.4], [-7.02, -3.44, 26.45], [-5.51, -5.76, 26.95], [-3.78, -8.97, 26.76], [-5.44, -7.46, 26.59], [-1.65, -6.16, 26.15], [-8.0, -6.73, 25.82], [-2.66, -7.47, 25.57]], "largest_force_eV_per_A": 0.055}, "notes_on_the_results": {"warnings": ["Bi₂Se₃O₁₀'s bare levels, and so the dipole, are those of its partly filled plane, and may be far from a real surface's. So may the line-up, where the crystals hardly bond.", "The joined cell has rearranged, moving an atom of O in Bi₂Se₃O₁₀ by 1.6 Å, and another search could end elsewhere.", "The comparison with measurements had no search of the whole zone, and took every spin–orbit shift from r²SCAN, so it doesn't test how the edges of Bi₂Se₃O₁₀ are found here."]}, "run_times": ["structure search with the learned potential PET-MAD and D3 (360 atoms): 1,771 s on 16 vCPUs (AMD EPYC).", "r²SCAN+rVV10 potentials and edges of a bulk crystal in our DFT code, 2 runs (3 to 30 atoms): 4 to 12 s each on 16 vCPUs (AMD EPYC).", "HSE06 band edges of a bulk crystal in our DFT code (3 atoms): 6 s on 16 vCPUs (AMD EPYC).", "HSE06 band edges of a bulk crystal in our DFT code (30 atoms): 10 s on 60 vCPUs (AMD EPYC).", "r²SCAN+rVV10 relaxation of a slab in our DFT code, 4 runs (180 to 360 atoms): 231 to 3,679 s each on 16 vCPUs (Intel Xeon).", "r²SCAN+rVV10 single point of a slab in our DFT code (360 atoms): 563 s on 60 vCPUs (Intel Xeon).", "r²SCAN+rVV10 single point of a slab in our DFT code, 2 runs (180 atoms): 217 to 265 s each on 16 vCPUs (Intel Xeon).", "HSE06 band edges of ThO₂, at listed points and over the zone, in our DFT code (3 atoms): 9 s on 16 vCPUs (Intel Xeon).", "HSE06 band edges of Bi₂Se₃O₁₀, at listed points and over the zone, in our DFT code (30 atoms): 31 s on 16 vCPUs (Intel Xeon).", "HSE06 band edges of Bi₂Se₃O₁₀ over the zone, without and with spin–orbit coupling, each started from r²SCAN, in our DFT code (30 atoms): 659 s on 16 vCPUs (Intel Xeon)."]}